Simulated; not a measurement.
{"property": "local vibrational modes of a defect", "host": "silicon", "formula": "Si", "defect": "C on a site of Si paired with an interstitial H", "symbol": "C_Si–H_i", "charge": "0", "space_group_of_the_host": "Fd-3m", "series": ["Local modes of an interstitial H paired with another defect, in silicon", "Local modes of C_Si–H_i in silicon, by charge", "Local modes of C_Si–H_i(0) across hosts"], "method": "Every value is calculated by DFT, and not measured, in the plane-wave PAW program VASP 6.6.1, and is in the meta-GGA r²SCAN unless it's under another method's name. The cell has 216 sites, on the lattice of r²SCAN in our DFT code, with one mean-value k-point, a cutoff of 500 eV and the PAW files C_GW_new, H_GW and Si. Each run began with a rough one in PBEsol. The form and spin that it starts from were the lowest at this charge in HSE06, in a search of many sites, shapes and spins in our DFT code, on an earlier build, in which this charge is stable for some Fermi levels. That leaves out states whose carrier spreads into the host's bands. Such a search misses a lower form in about 4% of cases. r²SCAN relaxed that start, and moved each light atom (H#2 and C#1) by ±0.02 Å along three axes. The other force constants began as the perfect supercell's in r²SCAN, with guessed springs for new bonds. Those that a local mode needs were then calculated, by further moves along it, until at least 95% of it lay along calculated moves. That analysis is by our own code. To compare methods, r²SCAN, the screened hybrid HSE06 and the GGAs PBEsol and RPBE were each set to relax the defect in a cell of 64 sites with one k-point, and to move it there along the highest of those modes, up to three (only the highest of a degenerate set), allowing for a small change in their shape. All keep that one lattice. Each method's own would change its values. A stretch's anharmonic levels solve Schrödinger's equation on r²SCAN's curve along that mode alone. That leaves out its coupling to bends, rotation and the neighbours' own motion, which matters most for H between two atoms or in a strong hydrogen bond. There is no dispersion term, spin–orbit coupling, temperature or zero-point expansion of the lattice.", "lab_check": "For modes of H, r²SCAN passed a check against 43 measured lines, mostly stretches, in Si, Ge, III–V and II–VI compounds and oxides. Taking the anharmonic fundamental where one is given, it was 3.3% off on average and 12% at worst, and its changes between defects in one host were 15% off, with the right sign in all 61 that were over 3%. Ten of those stretches have only a harmonic value, which was 5% too high on average. With the same anharmonic shifts, HSE06 was about 4% off (mostly too high), PBEsol 6% (mostly too low) and RPBE 3%. For modes of heavier atoms, r²SCAN passed a check against 45 measured lines in semiconductors, with none in an oxide. It found no mode for one. Its harmonic values of the rest were 2.0% off on average and 9% at worst, and its changes between defects in one host were 8% off, with the right sign in 269 of the 270 that were over 3%. HSE06 was about 2% off, and PBEsol and RPBE 3 to 4% too low. Over both H and heavier atoms, 45 isotope shifts were 4.6% off. Most of the measured lines were read in abstracts, reviews and tables, and no mode in a gap of the host's bands was among them.", "known_error": "In four defects in silicon, a 2×2×2 k-mesh changed the local modes in this cell by at most 1.3%. But it changed the two of H beside Pt by 6% and 25%, and H beside Ag didn't converge on it, so a defect with a deep level and a soft bond can be much further off. Harder PAW files at 950 eV changed 115 defects' modes by 0.5% on average and 7% at most. Moving every atom changed three defects' by at most 0.2%. A mode near a band's edge can count as local in one cell and not in another, and one can be missed if it's weakly localised, above all in a gap, or if it lies mostly on a displaced neighbour. Under 1,000 cm⁻¹ HSE06's values, which come from its forces, are now and then rough. ", "definitions": "A local mode here lies outside the perfect crystal's phonon bands (over 1% above their top, or in a gap and 2.5% clear of them), and has at least 30% of its kinetic energy on the light atoms and their neighbours. The defect's other atoms may have modes of their own, which are given apart, and only where they were calculated and lie over 2% above the bands. The point group is that of the atoms within about 3 Å of the defect, to 0.05 Å. Modes that it makes degenerate are given as one, at their mean, since the cell's shape and its k-points can split them, and can lower the point group too. Wavenumbers are harmonic unless they're called anharmonic, and are for each element's commonest isotope. Whether a mode shows in infrared absorption or Raman scattering isn't calculated. A light atom's force constants and own wavenumbers are with every other atom held, along its three principal axes, and aren't lines of a spectrum. Its quartiles are those of the wavenumbers among which its kinetic energy along that axis is shared once all atoms move. Inside the host's bands these are rough, since they rest mostly on the perfect crystal's force constants, and are no sharp lines. A small v is a vacancy.", "structure_in_r²SCAN": {"shape": "One C lies 0.44 Å from a 4-fold site of Si, with 1 H at 1.12 Å and 3 Si at 1.97 Å. One H lies between the sites, with 1 C at 1.12 Å and 4 Si at 2.10 to 2.46 Å. Those two atoms are 1.12 Å apart.", "point_group": "C3v", "atoms_Å": {"C#1": "0.000 0.000 0.000", "H#2": "0.650 -0.649 -0.649", "Si#3": "1.339 1.019 1.024", "Si#4": "-1.022 1.017 -1.341", "Si#5": "-1.020 -1.346 1.019", "Si#6": "1.859 -1.872 -1.861"}, "largest_force_left_eV/Å": 0.006}, "electrons_in_r²SCAN": {"net_spin_μB": 1, "moments_in_the_atoms'_spheres_μB": {"C#1": 0.06, "Si#6": 0.22}, "least_gap_within_one_spin_at_the_k_point_eV": 0.93, "energies_of_other_net_spins_above_it_unrelaxed_with_64_sites_and_one_k_point_eV": {"3 μB": 1.32}}, "top_of_the_host's_phonon_bands_in_r²SCAN": "519 cm⁻¹, from the force constants of a perfect cell of 216 sites.", "local_modes": [{"r²SCAN_wavenumber_cm⁻¹": 2544, "degeneracy": 1, "lies": "390% above the host's phonon bands", "motion": "It mainly stretches C#1–H#2.", "shares_of_its_kinetic_energy": {"H#2": 0.93, "C#1": 0.07}, "moves_for_a_longest_of_1": {"C#1": "-0.05 0.05 0.05", "H#2": "0.58 -0.58 -0.58"}, "changes_of_bonds_with_those_moves": {"C#1–H#2": 1.08}, "direction_of_H#2's_move": "0° from a ⟨111⟩ direction", "isotopes_in_r²SCAN": [{"change": "D in place of H at H#2", "wavenumber_cm⁻¹": 1868, "shift_cm⁻¹": -676.0, "ratio_of_H's_to_D's": 1.362}, {"change": "¹³C in place of ¹²C at C#1", "wavenumber_cm⁻¹": 2536, "shift_cm⁻¹": -7.3}], "anharmonic_in_r²SCAN": {"fundamental_cm⁻¹": 2171, "change_from_the_harmonic_%": -14.6, "first_overtone_cm⁻¹": 3787, "fundamental_with_D_cm⁻¹": 1679, "ratio_of_H's_to_D's": 1.293, "change_in_C#1–H#2_in_Å_and_energy_in_eV": ["-0.304 2.232", "-0.152 0.376", "0.000 0.000", "0.152 0.170", "0.304 0.428", "0.456 0.585", "0.608 0.662", "0.760 0.844"], "notes": ["So large a change makes both values rough.", "Of the terms that are left out, the neighbours' giving way to its mean pull would by itself lower it by roughly 2%."]}, "by_method_with_64_sites_and_one_k_point_cm⁻¹": {"r²SCAN": 2559, "HSE06": 2673, "PBEsol": 2477, "RPBE": 2532}, "methods'_range_as_%_of_their_mean": 7.7}, {"r²SCAN_wavenumber_cm⁻¹": 947, "degeneracy": 2, "split_in_this_cell_into_cm⁻¹": [948, 946], "lies": "82% above the host's phonon bands", "motion": "H#2 moves across its bond to C#1: a bend, or wag.", "shares_of_its_kinetic_energy": {"H#2": 0.89, "C#1": 0.1}, "isotopes_in_r²SCAN": [{"change": "D in place of H at H#2", "no_value": "It then mixes with other modes, or no longer counts as local."}, {"change": "¹³C in place of ¹²C at C#1", "wavenumber_cm⁻¹": 944, "shift_cm⁻¹": -3.3}], "by_method_with_64_sites_and_one_k_point_cm⁻¹": {"r²SCAN": 952, "HSE06": 952, "PBEsol": 898, "RPBE": 923}, "methods'_range_as_%_of_their_mean": 5.8}, {"r²SCAN_wavenumber_cm⁻¹": 633, "degeneracy": 2, "split_in_this_cell_into_cm⁻¹": [636, 630], "lies": "22% above the host's phonon bands", "shares_of_its_kinetic_energy": {"C#1": 0.69, "Si#3": 0.08, "Si#4": 0.08, "Si#5": 0.07, "H#2": 0.07}, "isotopes_in_r²SCAN": [{"change": "D in place of H at H#2", "wavenumber_cm⁻¹": 594, "shift_cm⁻¹": -38.7, "ratio_of_H's_to_D's": 1.065}, {"change": "¹³C in place of ¹²C at C#1", "wavenumber_cm⁻¹": 616, "shift_cm⁻¹": -17.1}], "by_method_with_64_sites_and_one_k_point_cm⁻¹": {"r²SCAN": 637, "HSE06": 654, "PBEsol": 637, "RPBE": 632}, "methods'_range_as_%_of_their_mean": 3.5}, {"r²SCAN_wavenumber_cm⁻¹": 550, "degeneracy": 1, "lies": "6% above the host's phonon bands", "shares_of_its_kinetic_energy": {"C#1": 0.48, "Si#5": 0.11, "Si#3": 0.11, "Si#4": 0.11, "H#2": 0.04}, "moves_for_a_longest_of_1": {"C#1": "0.59 -0.56 -0.59", "H#2": "0.57 -0.54 -0.57", "Si#3": "-0.06 0.21 0.22", "Si#4": "-0.22 0.21 0.06", "Si#5": "-0.22 0.05 0.22", "Si#6": "-0.04 0.04 0.04"}, "changes_of_bonds_with_those_moves": {"C#1–Si#4": 0.38, "C#1–Si#3": 0.38, "C#1–Si#5": 0.42}, "direction_of_C#1's_move": "1° from a ⟨111⟩ direction", "isotopes_in_r²SCAN": [{"change": "D in place of H at H#2", "wavenumber_cm⁻¹": 541, "shift_cm⁻¹": -9.5, "ratio_of_H's_to_D's": 1.017}, {"change": "¹³C in place of ¹²C at C#1", "wavenumber_cm⁻¹": 541, "shift_cm⁻¹": -9.7}]}], "light_atoms_in_r²SCAN": [{"atom": "H#2", "neighbours_Å": {"C#1": 1.124}, "principal_axes": [{"axis": "-0.58 0.58 0.58", "force_constant_eV/Å²": 22.2, "own_wavenumber_cm⁻¹": 2450, "quartiles_cm⁻¹": [2540, 2540, 2540]}, {"axis": "0.81 0.30 0.51", "force_constant_eV/Å²": 3.08, "own_wavenumber_cm⁻¹": 912, "quartiles_cm⁻¹": [950, 950, 950]}, {"axis": "-0.12 -0.76 0.64", "force_constant_eV/Å²": 3.07, "own_wavenumber_cm⁻¹": 910, "quartiles_cm⁻¹": [950, 950, 950]}], "harmonic_zero_point_energy_saved_by_D_meV": 75}, {"atom": "C#1", "neighbours_Å": {"H#2": 1.124, "Si#4": 1.969, "Si#3": 1.969, "Si#5": 1.973}, "principal_axes": [{"axis": "-0.58 0.58 0.58", "force_constant_eV/Å²": 30.7, "own_wavenumber_cm⁻¹": 835, "quartiles_cm⁻¹": [410, 550, 550]}, {"axis": "0.71 0.00 0.71", "force_constant_eV/Å²": 16.8, "own_wavenumber_cm⁻¹": 618, "quartiles_cm⁻¹": [640, 640, 640]}, {"axis": "-0.41 -0.82 0.41", "force_constant_eV/Å²": 16.5, "own_wavenumber_cm⁻¹": 611, "quartiles_cm⁻¹": [630, 630, 630]}]}], "bonds_by_method_with_64_sites_and_one_k_point_Å": {"C#1–H#2": {"r²SCAN": 1.123, "HSE06": 1.117, "PBEsol": 1.138, "RPBE": 1.128}}, "host_crystal": {"primitive_cell_Å": ["0.0000 2.7221 -2.7221", "-2.7221 -2.7221 0.0000", "0.0000 2.7221 2.7221"], "supercell_matrices": {"216 sites": [[-3, -6, -3], [-3, 0, 3], [-3, 0, -3]], "64 sites": [[-2, -4, -2], [-2, 0, 2], [-2, 0, -2]]}}, "run_times": ["r²SCAN relaxation, force constants and local modes, in VASP, in the main cell (217 atoms): 12,424 s on 32 vCPUs (AMD EPYC).", "r²SCAN relaxation and displacements, in VASP, in the small cell (65 atoms): 494 s on 16 vCPUs (AMD EPYC).", "HSE06 relaxation and displacements, in VASP, in the small cell (65 atoms): 1,084 s on 32 vCPUs (AMD EPYC).", "PBEsol relaxation and displacements, in VASP, in the small cell (65 atoms): 395 s on 16 vCPUs (AMD EPYC).", "RPBE relaxation and displacements, in VASP, in the small cell (65 atoms): 219 s on 16 vCPUs (Intel Xeon).", "r²SCAN single point at another spin, in VASP, in the small cell (65 atoms): 53 s on 16 vCPUs (Intel Xeon)."]}